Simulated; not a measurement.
{"formula": "Na2Ba4Ru2O11", "space_group": "Amm2", "property": "magnetic ground state among collinear orders", "method": {"name": "r²SCAN", "program": "dft", "known_error": "On insulators without a U in our tests, it told rightly whether a magnet has a net moment or is an antiferromagnet in 124 of 135, missed measured ordered moments by 0.4 μB on average, and gave an order to 9 of 22 that really have none. Its competing phases and elements may have used any of our builds. Put on one zero, their energies agreed within 0.13 meV per atom in nine of ten, but about one magnetic run in fifty ended in another state."}, "notes": ["The moments are spins alone, and a site's is that within a sphere whose radius is about 0.4 of its atom's shortest bond. That holds only a third to three quarters of a 4d or 5d ion's spin.", "A label such as Ru1 counts that element's sites, in the structure's order."], "caution": "Some of these results are doubtful; see the notes after them.", "structure": {"cell": {"a": 8.628, "b": 8.145, "c": 8.251}, "sites": [["Na", "2a", 0, 0, 0], ["Na", "2b", 0.5, 0, 0.4757], ["Ba", "8f", 0.222, 0.2447, 0.2519], ["Ru", "2a", 0, 0, 0.5055], ["Ru", "2b", 0.5, 0, 0.991], ["O", "2a", 0, 0, 0.2719], ["O", "2a", 0, 0, 0.7318], ["O", "2b", 0.5, 0, 0.2069], ["O", "4c", 0.2319, 0, 0.508], ["O", "4c", 0.2761, 0, 0.988], ["O", "4d", 0, 0.2307, 0.4975], ["O", "4e", 0.5, 0.1962, 0.8882]], "relaxed_in": "r²SCAN", "starting_structure": "a guess, made by putting other elements into another crystal's structure, and relaxing or resizing it with learned potentials"}, "values": {"magnetic_order": "antiferromagnetic", "kind_of_order_is_decided_in_this_method": true, "net_moment_μB_per_formula_unit": 0.0, "site_moments_μB": {"Ru1": [0.97, -0.97], "Ru2": [0.85, -0.85], "O1": [0.08, -0.08], "O2": [0.07, -0.07], "O3": [0.05, -0.05], "O4": [0.12, -0.12], "O5": [0.21, -0.21], "O6": [0.06, -0.06], "O7": [0.04, -0.04]}, "list_of_orders": [{"order": "the ground state's order (spins opposed in all of the Ru1–Ru1 pairs at 5.80 Å, none of the Ru1–Ru2 pairs at 5.89 Å and all at 5.93 Å)", "energy_meV_per_magnetic_atom": -11.3}, {"order": "spins opposed in all of the Ru1–Ru1 pairs at 5.80 Å, half of the Ru1–Ru2 pairs at 5.89 Å and half at 5.93 Å", "energy_meV_per_magnetic_atom": -10.5}, {"order": "spins opposed in half of the Ru1–Ru1 pairs at 5.80 Å, none of the Ru1–Ru2 pairs at 5.89 Å and half at 5.93 Å", "energy_meV_per_magnetic_atom": -8.9}, {"order": "parallel spins", "energy_meV_per_magnetic_atom": 0}]}, "ground_state": {"method": "r²SCAN", "program": "dft", "energy_above_hull_meV_per_atom": 0}, "notes_on_the_results": {"notes": ["By their coarse meshes of k-points, the list's energies can be several meV off.", "Spins are opposed in all of the Ru1–Ru1 pairs at 5.80 Å and in all of the Ru2–Ru2 pairs at 5.80 Å. The spins form alternating (010) layers, 4.1 Å apart.", "This is the lowest state found from ten collinear starts. The list's distances and energies, per Ru, are from rougher runs with fewer k-points, on the structure relaxed from parallel spins. With the full k-points, and relaxed only where that promised a gain, this state lies 11.5 meV per Ru below parallel spins. Relaxing this order promised next to no gain, so its structure is the one to which the parallel start relaxed. The list leaves out further states, from −8.2 up.", "Without a U, the gap in r²SCAN of a compound with moments on an open d shell can be several times too narrow.", "The ground state leaves out spin–orbit coupling, which is strong on Ru, and can change or remove the moments, and with them the order and any gap."]}}